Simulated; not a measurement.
{"formula": "Cs2Zr(AsO4)2", "space_group": "P-3", "property": "effective masses", "method": {"name": "r²SCAN without spin–orbit coupling or phonons, as the bare bands' conductivity masses, averaged over each edge's carriers at 300 K", "program": "The DFT code and BoltzTraP2 26.3.1", "known_error": "We have no test on bands as narrow as its holes', whose masses depend strongly on the functional, and whose real carriers often hop as small polarons, while in our tests the electrons' masses of 12 semiconductors were 8% off HSE06's."}, "notes": ["A carrier's mass is the harmonic mean over directions.", "The distance to the next band is the least at one k-point, among the states within 0.1 eV of the edge.", "Coordinates of k are in the reciprocal axes of the conventional cell.", "The remaining notes are on the crystal's structure and ground state.", "The gap in r²SCAN is typically 20 to 30% too narrow, by our tests."], "values": {"electron_mass_mₑ": 0.75, "electron_masses_by_direction_mₑ": {"in the ab plane": 0.64, "along c": 1.2}, "electron_density_of_states_mass_mₑ": 0.75, "effective_density_of_conduction_states_at_300_K_per_cm3": 1.6e+19, "conduction_bottom_at": "Γ", "distance_to_the_next_conduction_band_eV": 0.43, "hole_mass_mₑ": 23, "hole_masses_by_direction_mₑ": {"in the ab plane": 20, "along c": 38}, "hole_density_of_states_mass_mₑ": 28, "effective_density_of_valence_states_at_300_K_per_cm3": 3.7e+21, "valence_top_at": "near k = (0.67, −0.33, 0.36)", "distance_to_the_next_valence_band_eV": 0.0}, "structure": {"cell": {"a": 5.496, "c": 9.89}, "sites": [["Cs", "2d", "1/3", "2/3", 0.3512], ["Zr", "1a", 0, 0, 0], ["As", "2d", "1/3", "2/3", 0.8222], ["O", "2d", "1/3", "2/3", 0.654], ["O", "6g", 0.0886, 0.3449, 0.8784]], "relaxed_in": "r²SCAN", "starting_structure": "a guess, made by putting other elements into another crystal's structure, and relaxing or resizing it with learned potentials"}, "ground_state": {"method": "r²SCAN", "program": "dft", "energy_above_hull_meV_per_atom": 0, "magnetic_order": "none"}, "notes_on_the_results": {"notes": ["The valence band comes within 0.02 eV of its top at Γ too."]}, "run_times": {"this_property": ["r²SCAN single point with band energies (13 atoms, 48 k-points, bands at 44 k-points): 27 s on 4 vCPUs (Intel Xeon).", "r²SCAN single point with band energies, 4 runs (13 atoms, 48 k-points): from 9 s (bands at 114 k-points) to 31 s (bands at 320 k-points) on 16 vCPUs (Intel Xeon), summing to 86 s.", "BoltzTraP2, band interpolation and Boltzmann transport (13 atoms, 7 bands, 414 irreducible k-points): 6 s on 4 vCPUs (Intel Xeon).", "Together these used 25 vCPU-minutes."]}}